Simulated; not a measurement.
{"formula": "MgNi4Al3", "space_group": "P4/mmm", "property": "orbital make-up of the electronic states", "method": {"name": "r²SCAN, with Löwdin's projections of the states", "program": "our DFT code", "known_error": "In our tests on 61 crystals, our DFT code and VASP agreed within 0.05 eV on a centre and 1 point on a share nine times in ten, but another choice of orbitals often changes a share by 10 to 60% of itself, and typically moves a centre by 0.1 eV, or by 0.3 for an early metal's d and 0.7 for a metal's p."}, "notes": ["Our DFT code projects the states on free atoms' orbitals, made orthogonal by Löwdin's method, and our own script averages over energy, so counts and shares are approximate.", "A shell's centre is the mean energy of the middle 80% of its filled states, over all its element's atoms, and its marks are the means around their 10% and 90% points. Its count includes its share of the bonds, so a formally empty shell has one too.", "Energies are from the Fermi level, and states are counted down to −12 eV, or −17 for Al 3p. A shell may have gaps between its marks, so its centre is a mean and needn't be a level. Weight in a distant band can pull a mark far out, and the centre too.", "Densities of states are of both spins, and are converged to about 5%, except beside narrow peaks and in dips. Those at the Fermi level are averaged over about 0.1 eV, so beside a steep edge they take in its tail.", "The rest of the states lies in shells that aren't named, such as most elements' outer s, or in no orbital, as between the atoms. Most metals' empty p shells aren't projected on, so their neighbours' counts and shares take in part of that weight."], "structure": {"cell": {"a": 2.876, "c": 11.869}, "sites": [["Mg", "1a", 0, 0, 0], ["Ni", "2h", 0.5, 0.5, 0.1471], ["Ni", "2h", 0.5, 0.5, 0.3822], ["Al", "1b", 0, 0, 0.5], ["Al", "2g", 0, 0, 0.2591]], "relaxed_in": "r²SCAN", "starting_structure": "a guess, made by putting other elements into another crystal's structure, and relaxing or resizing it with learned potentials"}, "values": {"filled_shells": {"Ni 3d": {"electrons_per_atom": 9.0, "centre_eV": -2.23, "lower_mark_eV": -3.8, "upper_mark_eV": -1.1}, "Al 3p": {"electrons_per_atom": 2.5, "centre_eV": -4.44, "lower_mark_eV": -8.2, "upper_mark_eV": -1.2}}, "states_at_the_fermi_level_per_eV_per_atom": 0.44, "mean_states_per_eV_per_atom_in_ranges_from_the_fermi_level": {"−1.5 to 0 eV": 0.62, "−0.3 to 0 eV": 0.45, "0 to 0.3 eV": 0.41, "0 to 1.5 eV": 0.29}, "shares_at_the_fermi_level_percent": {"Ni 3d": 59, "Al 3p": 21, "the rest": 20}, "states_at_the_fermi_level_per_eV_per_atom_of_its_element": {"Ni 3d": 0.52, "Al 3p": 0.25}}, "ground_state": {"method": "r²SCAN", "program": "our DFT code", "energy_above_hull_meV_per_atom": 3, "magnetic_order": "none"}, "notes_on_the_results": {"notes": ["Within 1.5 eV of the Fermi level the density of states, per eV and atom and averaged over about 0.1 eV, is highest (1.99) at the lower end of that range. Within 1.5 eV of the Fermi level it is lowest (0.18) at the upper end of that range."]}, "run_times": {"this_property": ["Our DFT code, r²SCAN single point with density of states (8 atoms, 432 k-points, 3,174-point k-mesh for the density of states): 10 s on 16 vCPUs (AMD EPYC)."]}}